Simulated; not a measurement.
{"formula": "CsMgAt3", "space_group": "P6_3/mmc", "property": "Bader charges", "method": {"name": "r²SCAN+rVV10, with Bader's analysis of the density", "program": "our DFT code", "known_error": "In our tests on over 100 crystals, our DFT code's and VASP's mean charges of an element differed by 0.01 e in the median, and by about 0.3 e at most, in perchlorates, where our DFT code's match a calculation with all the electrons."}, "notes": ["A Bader charge is not an oxidation state: in a salt it's usually smaller, and in an alloy it also counts how the atoms share the space.", "Our own script averages the atoms' charges, and gives any maximum of the density on a bond between two like atoms of a non-metal or metalloid to those atoms.", "The values leave out spin–orbit coupling.", "The remaining notes are on the crystal's structure and ground state.", "Nearly all the compounds of At from which the hull is built are copies of like elements' compounds, so a missing competing phase is likelier than usual.", "Spin–orbit coupling, left out unless a result names it, is strong in At. In our r²SCAN tests it raised four astatides' formation energies by 0.2 eV per At atom, lowered KAtF₄'s by as much, and narrowed the astatides' gaps by up to 0.9 eV.", "The gap in r²SCAN+rVV10 is typically 20 to 30% too narrow, by our tests.", "With spin–orbit coupling a gap in r²SCAN+rVV10 is usually too narrow, so it needn't be nearer the real one than the gap without."], "values": {"mean_charges_e": {"Cs": 0.83, "Mg": 1.65, "At": -0.83}, "mean_basin_volumes_Å3": {"Cs": 42.5, "Mg": 6.8, "At": 55.9}}, "structure": {"cell": {"a": 8.385, "c": 7.123}, "sites": [["Cs", "2c", "1/3", "2/3", 0.25], ["Mg", "2a", 0, 0, 0], ["At", "6h", 0.8325, 0.665, 0.25]], "relaxed_in": "r²SCAN+rVV10", "starting_structure": "a guess, made by putting other elements into another crystal's structure, with its cell estimated from like compounds, by learned potentials and a fit to DFT's volumes"}, "ground_state": {"method": "r²SCAN+rVV10", "program": "our DFT code", "energy_above_hull_meV_per_atom": 0, "magnetic_order": "none"}, "run_times": {"this_property": ["Our DFT code, r²SCAN+rVV10 single point with Bader charges (10 atoms, 150 k-points): 49 s on 4 vCPUs (Intel Xeon)."]}}